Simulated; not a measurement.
{"series": "Adsorption of H2S and the thiols, RSH, on Si(100)-(2×1), with one H on each dimer atom, beyond DFT", "what_changes": "the group R", "about": "These values are gathered from the members' own records, and the series may have further members that aren't given here. A pair of members is compared in the methods that have both. The methods disagree on it if two put it in opposite orders, each by more than any stated margin, and it's otherwise too close to tell if one is within that margin. Signs are counted likewise. A percentage is null where the mean size is within the margin. Agreement between methods doesn't show that they're right.", "quantities": [{"quantity": "adsorption energy, in eV", "methods_and_checks": ["Plane-wave PAW DFT, with one adsorbate in a periodic slab's cell. A learned potential proposed the poses, r²SCAN+rVV10 relaxed the best, and the other functionals took its lowest structure, which they relaxed again on metals and left as it was elsewhere, so another form may be lower in them. Each value is for the lowest structure found in which the adsorbate stays whole, counted from the clean slab and the free adsorbate, and is negative for binding. A member that reacted in every start, or in effect in its lowest structure, is missing. Reactions weren't searched for and no barrier was calculated, so a member with no remark on a lower product may be only metastable too. Members can also differ in their cell, as each one's coverage shows, and unlike surfaces in their slab's thickness and in how fully they're ended. The methods beyond DFT are single points on r²SCAN+rVV10's structures. The RPA takes the whole slab and PBEsol's orbitals, and rSE adds renormalised single excitations. A CCSD(T)-corrected value is RPA+rSE's on the slab, or failing that r²SCAN+rVV10's, plus CCSD(T)'s difference from it on a capped cluster."], "members": [{"member": "H2S", "note": "0.8 per nm²; no bond to the surface; in r²SCAN+rVV10 its class is unchecked against measurements; in CCSD(T) its class is unchecked against measurements", "CCSD(T)-corrected": -0.21, "RPA+rSE": -0.21, "RPA": -0.14, "r²SCAN+rVV10": -0.19, "rev-vdW-DF2": -0.19, "RPBE-D3": -0.18, "HSE06-D3": -0.27, "ωB97M-V": -0.25}, {"member": "EtSH", "note": "0.8 per nm²; no bond to the surface; in r²SCAN+rVV10 its class is unchecked against measurements; in RPA+rSE its class is unchecked against measurements", "RPA+rSE": -0.3, "RPA": -0.22, "r²SCAN+rVV10": -0.28, "rev-vdW-DF2": -0.28, "RPBE-D3": -0.27, "HSE06-D3": -0.38, "ωB97M-V": -0.36}], "agreement": {"margin": 0.05, "all methods": {"on_each_member's_sign": {"agree": 2, "disagree": 0}, "on_each_pair's_order": {"agree": 1, "disagree": 0}}, "RPA against RPA+rSE": {"on_each_member's_sign": {"agree": 2, "disagree": 0}, "on_each_pair's_order": {"agree": 1, "disagree": 0}, "mean_difference": 0.075, "mean_absolute_difference_as_percent_of_the_mean_size": 29.4, "mean_absolute_difference_in_changes_between_members_as_percent_of_their_mean_size": 11.1}, "r²SCAN+rVV10 against RPA+rSE": {"on_each_member's_sign": {"agree": 2, "disagree": 0}, "on_each_pair's_order": {"agree": 1, "disagree": 0}, "mean_difference": 0.02, "mean_absolute_difference_as_percent_of_the_mean_size": 7.8, "mean_absolute_difference_in_changes_between_members_as_percent_of_their_mean_size": 0.0}, "rev-vdW-DF2 against RPA+rSE": {"on_each_member's_sign": {"agree": 2, "disagree": 0}, "on_each_pair's_order": {"agree": 1, "disagree": 0}, "mean_difference": 0.02, "mean_absolute_difference_as_percent_of_the_mean_size": 7.8, "mean_absolute_difference_in_changes_between_members_as_percent_of_their_mean_size": 0.0}, "RPBE-D3 against RPA+rSE": {"on_each_member's_sign": {"agree": 2, "disagree": 0}, "on_each_pair's_order": {"agree": 1, "disagree": 0}, "mean_difference": 0.03, "mean_absolute_difference_as_percent_of_the_mean_size": 11.8, "mean_absolute_difference_in_changes_between_members_as_percent_of_their_mean_size": 0.0}, "HSE06-D3 against RPA+rSE": {"on_each_member's_sign": {"agree": 2, "disagree": 0}, "on_each_pair's_order": {"agree": 1, "disagree": 0}, "mean_difference": -0.07, "mean_absolute_difference_as_percent_of_the_mean_size": 27.5, "mean_absolute_difference_in_changes_between_members_as_percent_of_their_mean_size": 22.2}, "ωB97M-V against RPA+rSE": {"on_each_member's_sign": {"agree": 2, "disagree": 0}, "on_each_pair's_order": {"agree": 1, "disagree": 0}, "mean_difference": -0.05, "mean_absolute_difference_as_percent_of_the_mean_size": 19.6, "mean_absolute_difference_in_changes_between_members_as_percent_of_their_mean_size": 22.2}}}]}